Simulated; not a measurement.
{"material": "P6₃/m LaBr₃(10-10) on P-3m1 Cs₂PtC₂(10-10)", "family": "junctions of semiconductors and insulators", "design": {"substrate": "Cs2PtC2", "film": "LaBr3", "fit": 1}, "method": "One abrupt interface between two stoichiometric slabs in vacuum, at 0 K, with the film strained to the substrate. Indices are on the axes of each space group's standard setting. Each crystal was relaxed beforehand in r²SCAN+rVV10 in VASP. The learned potential PET-MAD ranked its faces and endings, and with D3 chose the arrangement, and but for magnetic metals and some other magnets set the film's thinning and inner displacements and each slab's far face, which DFT holds as they are. r²SCAN+rVV10 in our DFT code (PAW, 480 eV, dipole correction) relaxed up to 6 Å on each side of the interface, and the same atoms of each slab alone, for up to three pairs of endings. The values are those of the pair with the highest work of separation less the cost of its two cuts, which is the potential's less what the bare slabs gain in DFT. Band edges are those of the unstrained bulk crystals in HSE06, plus any spin–orbit shift from r²SCAN in VASP, lined up by the atoms' potentials in each slab's middle, and followed to the interface along any field there.", "check_against_measurements": {"summary": "The valence offsets were compared with published measurements on 103 pairs, whatever face was measured, and the conduction offsets on 40, many of them derived from measured gaps. They were 0.91 and 0.93 eV off (root mean square). Half of the valence offsets were within 0.38 eV, but 19 missed by over 1 eV, and the worst by 3.9 eV. Sorted afterwards, those with a face that is said to be made neutral by a partly filled plane, or with a warning of a field, did no better than predicting no change, and those with a gap of over 6 eV were about 1.2 eV off. The work and the dipole are unchecked. About a fifth of the library was added after this comparison: most of its magnets, ordered alloys and semimetals, every crystal of over 24 atoms, and those with Pr, Nd or a noble gas.", "properties": {"valence offset": {"bar": "missed, with a mean error in a change of 0.92 eV, against a bar of 0.35 and 1.76 for predicting no change", "least_change_taken_as_resolved": "0.95 eV"}, "conduction offset": {"bar": "missed, with a mean error in a change of 0.70 eV, against a bar of 0.35 and 1.42 for predicting no change", "least_change_taken_as_resolved": "0.95 eV"}}}, "warnings": ["Nothing tests how far the two crystals would react in time, or whether this interface could be grown. Other faces, endings or oxygen contents can give very different values."], "caution": "Some of these results are doubtful; see the notes after them.", "substrate": {"formula": "Cs2PtC2", "space_group": "P-3m1", "lattice_lengths_A": [5.638, 5.638, 5.199], "face": "(10-10)", "cells_in_the_ending": 1, "outer_planes_before_relaxing": "Cs, PtC₂ at 1.6 Å", "on_the_relaxed_bare_face": "each element's outermost atom lies at a depth of 0.0 Å for Cs, 1.5 Å for C and 1.5 Å for Pt", "hse06_gap_eV": 1.51, "r2scan_rvv10_gap_without_spin_orbit_coupling_eV": 1.31, "spin_orbit_coupling_included": true, "bare_ionisation_energy_eV": 1.81, "bare_electron_affinity_eV": 0.3}, "film": {"formula": "LaBr3", "space_group": "P6_3/m", "lattice_lengths_A": [7.973, 7.973, 4.515], "face": "(10-10)", "cells_in_the_ending": 1, "outer_planes_before_relaxing": "Br, LaBr at 1.6 Å, Br at 2.1 Å", "on_the_relaxed_bare_face": "each element's outermost atom lies at a depth of 0.0 Å for Br and 1.8 Å for La", "note": "The lattice lengths are the unstrained crystal's, and the bare levels the strained film's.", "hse06_gap_eV": 4.4, "r2scan_rvv10_gap_without_spin_orbit_coupling_eV": 3.61, "spin_orbit_coupling_included": true, "bare_ionisation_energy_eV": 7.67, "bare_electron_affinity_eV": 3.27}, "fit": "4 cells of LaBr₃(10-10) on 5 of Cs₂PtC₂(10-10), with [1-21-6] along [1-21-6], in 146.6 Å² and 221 atoms; the film is strained by +4.9% and −2.9% in the plane and +0.2% along its normal", "values": {"valence_offset_eV": -3.62, "conduction_offset_eV": -0.73, "work_of_separation_J_per_m2": 0.22, "shortest_distance_across_A": 3.5, "interface_dipole_eV": 2.24, "alignment": "staggered (type II), with the lower conduction edge in LaBr₃ and the higher valence edge in Cs₂PtC₂"}, "standard_errors": {}, "definitions": {"valence_offset_eV": "The film's valence edge less the substrate's.", "conduction_offset_eV": "The film's conduction edge less the substrate's.", "work_of_separation_J_per_m2": "The energy to part the interface into two relaxed slabs, with the film still strained.", "shortest_distance_across_A": "The shortest distance between an atom of the substrate and one of the film.", "interface_dipole_eV": "How far joining raises the film's levels against the substrate's, from where a common vacuum level puts them."}, "search": ["the learned potential PET-MAD, with D3's dispersion, relaxed 32 placings, and has a work of separation of 0.49 J/m² for this one", "Cs₂PtC₂ ends, before relaxing and in one cell of its face, in Cs, PtC₂ at 1.6 Å", "LaBr₃ ends, before relaxing and in one cell of its face, in Br, LaBr at 1.6 Å, Br at 2.1 Å"], "other_endings": [], "bonding": "shortest distance across 3.50 Å (Br–Cs, the film's atom first); contacts within 1.17 times their covalent radii and 0.7 Å of both atoms' shortest: Br–Cs 5.5 per nm² at 3.50–4.03 Å", "structure": {"cell_A": [[-10.397, 5.638, 0.0], [-5.199, -11.276, 0.0], [0.0, 0.0, 60.48]], "symbols": "Cs Pt C C Cs Cs Pt C C Cs Cs Pt C C Cs Cs Pt C C Cs Cs Pt C C Cs Cs Pt C C Cs Cs Pt C C Cs Cs Pt C C Cs Cs Pt C C Cs Cs Pt C C Cs Cs Pt C C Cs Cs Pt C C Cs Cs Pt C C Cs Cs Pt C C Cs Cs Pt C C Cs Cs Pt C C Cs Cs Pt C C Cs Cs Pt C C Cs Cs Pt C C Cs Cs Pt C C Cs Cs Pt C C Cs Cs Pt C C Cs Cs Pt C C Cs Cs Pt C C Cs Cs Pt C C Cs Br Br La Br Br La Br Br Br Br La Br Br La Br Br Br Br La Br Br La Br Br Br Br La Br Br La Br Br Br Br La Br Br La Br Br Br Br La Br Br La Br Br Br Br La Br Br La Br Br Br Br La Br Br La Br Br Br Br La Br Br La Br Br Br Br La Br Br La Br Br Br Br La Br Br La Br Br Br Br La Br Br La Br Br", "substrate_atoms": 125, "positions_from_the_learned_potential_A": [[-6.79, -2.8, 7.91], [-10.11, -5.63, 9.47], [-6.88, -5.62, 9.5], [-8.14, -5.63, 9.48], [-8.97, -2.81, 11.16], [-6.64, -0.0, 12.73], [-10.4, -2.82, 14.35], [-7.16, -2.82, 14.35], [-8.43, -2.82, 14.35], [-8.96, -5.64, 15.98], [-6.64, -2.82, 17.61], [-10.4, -5.64, 19.24], [-7.16, -5.64, 19.24], [-8.43, -5.64, 19.24], [-8.96, -2.82, 20.86], [-6.64, -0.0, 22.49], [-10.4, -2.82, 24.12], [-7.16, -2.82, 24.12], [-8.43, -2.82, 24.12], [-8.89, -5.63, 25.8], [-6.6, -2.77, 27.5], [-10.42, -5.65, 28.98], [-7.18, -5.61, 28.97], [-8.45, -5.63, 29.0], [-8.98, -2.86, 30.89], [-6.79, 2.84, 7.91], [-10.11, 0.01, 9.47], [-6.88, 0.01, 9.5], [-8.14, 0.01, 9.48], [-8.97, 2.82, 11.16], [-11.84, -5.64, 12.73], [-10.4, 2.82, 14.35], [-7.16, 2.82, 14.35], [-8.43, 2.82, 14.35], [-8.96, 0.0, 15.98], [-6.64, 2.82, 17.61], [-10.4, 0.0, 19.24], [-7.16, 0.0, 19.24], [-8.43, 0.0, 19.24], [-8.96, 2.82, 20.86], [-11.84, -5.64, 22.49], [-10.4, 2.82, 24.12], [-7.16, 2.82, 24.12], [-8.43, 2.82, 24.12], [-8.91, 0.01, 25.8], [-6.62, 2.8, 27.49], [-10.42, -0.02, 28.97], [-7.18, 0.01, 29.08], [-8.45, -0.0, 29.04], [-9.24, 2.85, 30.71], [-1.59, -2.8, 7.91], [-4.91, -5.63, 9.47], [-12.07, 0.01, 9.5], [-2.94, -5.63, 9.48], [-3.77, -2.81, 11.16], [-1.44, -0.0, 12.73], [-5.2, -2.82, 14.35], [-1.96, -2.82, 14.35], [-3.23, -2.82, 14.35], [-3.76, -5.64, 15.98], [-1.44, -2.82, 17.61], [-5.2, -5.64, 19.24], [-12.36, 0.0, 19.24], [-3.23, -5.64, 19.24], [-3.76, -2.82, 20.86], [-1.44, -0.0, 22.49], [-5.2, -2.82, 24.12], [-1.96, -2.82, 24.12], [-3.23, -2.82, 24.12], [-3.77, -5.66, 25.72], [-1.51, -2.85, 27.35], [-5.22, -5.59, 28.87], [-12.39, 0.0, 28.91], [-3.26, -5.59, 28.86], [-3.21, -2.96, 30.95], [-6.79, -8.44, 7.91], [-4.91, 0.01, 9.47], [-1.68, 0.01, 9.5], [-2.94, 0.01, 9.48], [-8.97, -8.45, 11.16], [-6.64, -5.64, 12.73], [-10.4, -8.46, 14.35], [-7.16, -8.46, 14.35], [-8.43, -8.46, 14.35], [-3.76, 0.0, 15.98], [-6.64, -8.46, 17.61], [-5.2, 0.0, 19.24], [-1.96, 0.0, 19.24], [-3.23, 0.0, 19.24], [-8.96, -8.46, 20.86], [-6.64, -5.64, 22.49], [-10.4, -8.46, 24.12], [-7.16, -8.46, 24.12], [-8.43, -8.46, 24.12], [-3.77, -0.0, 25.81], [-6.78, -8.48, 27.51], [-5.22, 0.0, 29.05], [-1.99, -0.07, 28.99], [-3.26, -0.04, 29.02], [-9.05, -8.44, 31.11], [-11.99, -2.8, 7.91], [-15.31, -5.63, 9.47], [-12.07, -5.62, 9.5], [-13.34, -5.63, 9.48], [-14.16, -2.81, 11.16], [-11.84, -0.0, 12.73], [-5.2, -8.46, 14.35], [-12.36, -2.82, 14.35], [-13.63, -2.82, 14.35], [-14.16, -5.64, 15.98], [-11.84, -2.82, 17.61], [-5.2, -11.28, 19.24], [-12.36, -5.64, 19.24], [-13.63, -5.64, 19.24], [-14.16, -2.82, 20.86], [-11.84, -0.0, 22.49], [-5.2, -8.46, 24.12], [-12.36, -2.82, 24.12], [-13.63, -2.82, 24.12], [-14.12, -5.64, 25.74], [-11.7, -2.83, 27.37], [-10.43, 5.55, 28.89], [-12.39, -5.67, 28.94], [-13.66, -5.71, 28.89], [-14.09, -2.82, 30.39], [-12.01, -2.1, 52.57], [-9.07, -1.01, 51.1], [-10.51, -3.9, 50.75], [-13.5, -4.96, 50.52], [-11.97, -2.09, 48.8], [-4.64, -8.8, 48.59], [-8.61, -3.16, 48.32], [-13.22, -4.9, 46.87], [-8.46, -0.74, 45.64], [-13.03, -2.46, 44.19], [-6.61, -2.47, 43.92], [-9.68, -3.56, 43.6], [-8.1, -0.67, 41.98], [-11.18, -1.76, 41.66], [-12.55, -4.58, 41.4], [-9.32, -3.49, 39.95], [-12.36, -2.15, 38.72], [-9.15, -1.02, 37.25], [-10.52, -3.87, 37.11], [-13.6, -4.94, 36.85], [-12.07, -2.08, 35.06], [-4.64, -8.77, 34.95], [-8.72, -3.21, 34.53], [-13.43, -4.98, 33.05], [-2.92, -3.51, 52.57], [-10.37, 3.22, 51.1], [-11.8, 0.33, 50.75], [-4.41, -6.37, 50.52], [-2.87, -3.5, 48.8], [-5.94, -4.57, 48.59], [-9.91, 1.07, 48.32], [-4.12, -6.3, 46.87], [-9.76, 3.49, 45.64], [-3.93, -3.87, 44.19], [-7.91, 1.76, 43.92], [-10.98, 0.67, 43.6], [-9.4, 3.56, 41.98], [-2.08, -3.17, 41.66], [-3.46, -5.99, 41.4], [-10.62, 0.74, 39.95], [-3.26, -3.56, 38.72], [-10.44, 3.14, 37.26], [-11.84, 0.35, 37.09], [-4.5, -6.38, 36.82], [-2.99, -3.48, 35.04], [-5.98, -4.55, 34.97], [-9.94, 1.1, 34.35], [-4.45, -6.29, 33.03], [-10.71, -6.33, 52.57], [-7.77, -5.24, 51.1], [-9.21, -8.13, 50.75], [-7.0, 2.09, 50.52], [-10.67, -6.32, 48.8], [-8.54, 3.88, 48.59], [-7.31, -7.38, 48.32], [-6.72, 2.15, 46.87], [-7.16, -4.97, 45.64], [-11.73, -6.69, 44.19], [-5.31, -6.69, 43.92], [-8.38, -7.79, 43.6], [-6.8, -4.9, 41.98], [-9.88, -5.99, 41.66], [-6.06, 2.47, 41.4], [-8.02, -7.71, 39.95], [-11.06, -6.38, 38.72], [-7.83, -5.3, 37.29], [-9.21, -8.11, 37.11], [-7.09, 2.08, 36.86], [-10.74, -6.31, 35.11], [-8.51, 3.95, 35.01], [-7.38, -7.45, 34.47], [-6.85, 2.17, 33.11], [-4.22, 0.72, 52.57], [-6.47, -9.47, 51.1], [-2.71, -1.08, 50.75], [-5.7, -2.14, 50.52], [-4.17, 0.73, 48.8], [-7.24, -0.35, 48.59], [-0.81, -0.34, 48.32], [-5.42, -2.08, 46.87], [-5.86, -9.2, 45.64], [-5.23, 0.36, 44.19], [-14.4, -5.28, 43.92], [-1.89, -0.74, 43.6], [-5.5, -9.13, 41.98], [-3.38, 1.06, 41.66], [-4.76, -1.76, 41.4], [-1.52, -0.67, 39.95], [-4.56, 0.67, 38.72], [-6.53, -9.53, 37.26], [-2.71, -1.05, 37.09], [-5.81, -2.14, 36.81], [-4.25, 0.71, 35.07], [-7.25, -0.27, 34.96], [-0.85, -0.39, 34.43], [-5.89, -2.12, 32.97]], "relaxed_positions_A": [[-6.79, -2.8, 7.91], [-10.11, -5.63, 9.47], [-6.88, -5.62, 9.5], [-8.14, -5.63, 9.48], [-8.97, -2.81, 11.16], [-6.64, 0.0, 12.73], [-10.4, -2.82, 14.35], [-7.16, -2.82, 14.35], [-8.43, -2.82, 14.35], [-8.96, -5.64, 15.98], [-6.64, -2.82, 17.61], [-10.4, -5.64, 19.24], [-7.16, -5.64, 19.24], [-8.43, -5.64, 19.24], [-8.96, -2.82, 20.86], [-6.64, 0.0, 22.49], [-10.4, -2.82, 24.12], [-7.16, -2.82, 24.12], [-8.43, -2.82, 24.12], [-8.92, -5.63, 25.77], [-6.59, -2.8, 27.42], [-10.45, -5.67, 29.0], [-7.21, -5.63, 29.05], [-8.48, -5.66, 29.04], [-8.89, -2.85, 30.75], [-6.79, 2.84, 7.91], [-10.11, 0.01, 9.47], [-6.88, 0.01, 9.5], [-8.14, 0.01, 9.48], [-8.97, 2.82, 11.16], [-11.84, -5.64, 12.73], [-10.4, 2.82, 14.35], [-7.16, 2.82, 14.35], [-8.43, 2.82, 14.35], [-8.96, 0.0, 15.98], [-6.64, 2.82, 17.61], [-10.4, 0.0, 19.24], [-7.16, 0.0, 19.24], [-8.43, 0.0, 19.24], [-8.96, 2.82, 20.86], [-11.84, -5.64, 22.49], [-10.4, 2.82, 24.12], [-7.16, 2.82, 24.12], [-8.43, 2.82, 24.12], [-8.92, 0.0, 25.75], [-6.62, 2.79, 27.4], [-10.45, -0.02, 28.96], [-7.21, -0.01, 29.07], [-8.48, -0.03, 29.01], [-9.16, 2.82, 30.57], [-1.59, -2.8, 7.91], [-4.91, -5.63, 9.47], [-12.07, 0.01, 9.5], [-2.94, -5.63, 9.48], [-3.77, -2.81, 11.16], [-1.44, 0.0, 12.73], [-5.2, -2.82, 14.35], [-1.96, -2.82, 14.35], [-3.23, -2.82, 14.35], [-3.76, -5.64, 15.98], [-1.44, -2.82, 17.61], [-5.2, -5.64, 19.24], [-12.36, 0.0, 19.24], [-3.23, -5.64, 19.24], [-3.76, -2.82, 20.86], [-1.44, 0.0, 22.49], [-5.2, -2.82, 24.12], [-1.96, -2.82, 24.12], [-3.23, -2.82, 24.12], [-3.78, -5.66, 25.72], [-1.48, -2.83, 27.3], [-5.25, -5.59, 28.97], [-12.41, 0.01, 28.93], [-3.29, -5.59, 28.91], [-3.27, -2.91, 30.76], [-6.79, -8.44, 7.91], [-4.91, 0.01, 9.47], [-1.68, 0.01, 9.5], [-2.94, 0.01, 9.48], [-8.97, -8.45, 11.16], [-6.64, -5.64, 12.73], [-10.4, -8.46, 14.35], [-7.16, -8.46, 14.35], [-8.43, -8.46, 14.35], [-3.76, 0.0, 15.98], [-6.64, -8.46, 17.61], [-5.2, 0.0, 19.24], [-1.96, 0.0, 19.24], [-3.23, 0.0, 19.24], [-8.96, -8.46, 20.86], [-6.64, -5.64, 22.49], [-10.4, -8.46, 24.12], [-7.16, -8.46, 24.12], [-8.43, -8.46, 24.12], [-3.78, 0.0, 25.78], [-6.73, -8.46, 27.42], [-5.25, -0.01, 29.07], [-2.02, -0.02, 29.02], [-3.29, -0.01, 29.05], [-9.01, -8.48, 30.92], [-11.99, -2.8, 7.91], [-15.31, -5.63, 9.47], [-12.07, -5.62, 9.5], [-13.34, -5.63, 9.48], [-14.16, -2.81, 11.16], [-11.84, 0.0, 12.73], [-5.2, -8.46, 14.35], [-12.36, -2.82, 14.35], [-13.63, -2.82, 14.35], [-14.16, -5.64, 15.98], [-11.84, -2.82, 17.61], [-5.2, -11.28, 19.24], [-12.36, -5.64, 19.24], [-13.63, -5.64, 19.24], [-14.16, -2.82, 20.86], [-11.84, 0.0, 22.49], [-5.2, -8.46, 24.12], [-12.36, -2.82, 24.12], [-13.63, -2.82, 24.12], [-14.14, -5.64, 25.72], [-11.71, -2.84, 27.32], [-10.46, 5.6, 28.93], [-12.41, -5.68, 28.96], [-13.68, -5.69, 28.91], [-14.02, -2.81, 30.36], [-11.99, -2.09, 52.63], [-9.05, -1.01, 51.16], [-10.48, -3.9, 50.81], [-13.48, -4.96, 50.58], [-11.95, -2.09, 48.86], [-4.62, -8.8, 48.65], [-8.59, -3.15, 48.38], [-13.2, -4.89, 46.93], [-8.44, -0.74, 45.7], [-13.01, -2.46, 44.25], [-6.59, -2.46, 43.98], [-9.66, -3.56, 43.66], [-8.08, -0.66, 42.04], [-11.15, -1.76, 41.72], [-12.53, -4.57, 41.46], [-9.3, -3.48, 40.01], [-12.34, -2.15, 38.78], [-9.14, -1.03, 37.3], [-10.52, -3.87, 37.08], [-13.59, -4.95, 36.91], [-12.05, -2.07, 35.09], [-4.64, -8.78, 34.98], [-8.72, -3.21, 34.51], [-13.47, -4.97, 33.11], [-2.9, -3.5, 52.63], [-10.35, 3.22, 51.16], [-11.78, 0.33, 50.81], [-4.38, -6.37, 50.58], [-2.85, -3.49, 48.86], [-5.92, -4.57, 48.65], [-9.89, 1.08, 48.38], [-4.1, -6.3, 46.93], [-9.74, 3.49, 45.7], [-3.91, -3.87, 44.25], [-7.89, 1.77, 43.98], [-10.96, 0.67, 43.66], [-9.38, 3.57, 42.04], [-2.06, -3.17, 41.72], [-3.44, -5.98, 41.46], [-10.6, 0.75, 40.01], [-3.24, -3.56, 38.78], [-10.43, 3.15, 37.33], [-11.83, 0.36, 37.05], [-4.5, -6.36, 36.87], [-2.97, -3.47, 35.06], [-5.97, -4.55, 34.95], [-9.95, 1.08, 34.41], [-4.42, -6.31, 33.08], [-10.69, -6.32, 52.63], [-7.75, -5.23, 51.16], [-9.18, -8.13, 50.81], [-6.98, 2.09, 50.58], [-10.65, -6.31, 48.86], [-8.52, 3.89, 48.65], [-7.29, -7.38, 48.38], [-6.7, 2.16, 46.93], [-7.14, -4.96, 45.7], [-11.71, -6.69, 44.25], [-5.29, -6.69, 43.98], [-8.36, -7.78, 43.66], [-6.78, -4.89, 42.04], [-9.85, -5.99, 41.72], [-6.03, 2.48, 41.46], [-8.0, -7.71, 40.01], [-11.04, -6.37, 38.78], [-7.83, -5.3, 37.33], [-9.21, -8.11, 37.08], [-7.08, 2.08, 36.9], [-10.73, -6.29, 35.12], [-8.51, 3.94, 35.02], [-7.39, -7.46, 34.47], [-6.87, 2.18, 33.14], [-4.19, 0.73, 52.63], [-6.45, -9.46, 51.16], [-2.69, -1.08, 50.81], [-5.68, -2.14, 50.58], [-4.15, 0.73, 48.86], [-7.22, -0.34, 48.65], [-0.79, -0.33, 48.38], [-5.4, -2.07, 46.93], [-5.84, -9.19, 45.7], [-5.21, 0.36, 44.25], [-14.38, -5.28, 43.98], [-1.87, -0.74, 43.66], [-5.48, -9.12, 42.04], [-3.36, 1.06, 41.72], [-4.73, -1.75, 41.46], [-1.5, -0.66, 40.01], [-4.54, 0.67, 38.78], [-6.53, -9.52, 37.33], [-2.71, -1.06, 37.07], [-5.8, -2.14, 36.85], [-4.24, 0.72, 35.09], [-7.24, -0.28, 34.96], [-0.87, -0.4, 34.49], [-5.84, -2.12, 33.02]], "largest_force_eV_per_A": 0.024}, "notes_on_the_results": {"warnings": ["The slab of Cs₂PtC₂ carries a field, by which its levels are put 0.14 eV higher at the interface than in its middle. The values are less sure for that."]}, "run_times": ["structure search with the learned potential PET-MAD and D3 (221 atoms): 545 s on 16 vCPUs (AMD EPYC).", "r²SCAN+rVV10 potentials and edges of a bulk crystal in our DFT code, 2 runs (5 to 8 atoms): 6 to 8 s each on 16 vCPUs (AMD EPYC).", "HSE06 band edges of a bulk crystal in our DFT code, 2 runs (5 to 8 atoms): 8 to 10 s each on 16 vCPUs (AMD EPYC).", "r²SCAN+rVV10 relaxation of a slab in our DFT code, 3 runs (96 to 221 atoms): 118 to 2,427 s each on 16 vCPUs (AMD EPYC, Intel Xeon).", "r²SCAN+rVV10 single point of a slab in our DFT code, 3 runs (96 to 221 atoms): 68 to 571 s each on 16 vCPUs (AMD EPYC, Intel Xeon)."]}